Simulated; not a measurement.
{"film": "amorphous Ga–Zn oxide (Ga:Zn = 1:1)", "defect": "an oxygen vacancy", "series": "Oxygen vacancies in amorphous Ga–Zn oxide (Ga:Zn = 1:1), from site to site", "method": "Plane-wave PAW DFT in our DFT code, at the one k-point (¼, ¼, ¼) and at the film's own fixed lattice. r²SCAN found the structures, with the middle of a smooth cutoff at 330 eV in the searches and then at 540 eV. HSE06, DD-PBE0 and HISS are single points at those structures, at 510 eV. DD-PBE0 has 1/ε∞ = 0.306 of exact exchange, by the film's calculated ε∞, and HISS is a double range-separated hybrid. An even number of electrons was relaxed without spin, and then tested for a lower magnetic state in r²SCAN, but in the hybrids only at saddles with a narrow gap. \"HSE06, relaxed\" is no single point, but has each structure converged again in HSE06. At each charge DFT relaxed starting structures about the site, and for a full shell that stayed there a learned potential proposed more. The lowest form at the site was taken, which needn't be the lowest in the cell. Where hops were searched, it then settled, step by step, into any lower minimum that it reaches with its electrons kept, either over less than 0.2 eV or, if that minimum is no hop away, by a way no higher than its lowest hop. Values are for the settled form unless they say otherwise. A vacancy lies at that O site of the perfect film which is left over when all O are matched to those by the least movement, so it can move while trapped electrons stay on some of the same metals. An ionised one often settles at another site, and its main level then includes that move. Annealing, which wasn't done, would let an ionised one find lower sites and the glass close up further about it, and so raise its levels. A hop moves an O or H by over 1.5 Å to another site, or changes what an H is bonded to. It keeps any trapped electrons at every minimum and saddle on its way, and in r²SCAN has a barrier back of at least 0.15 eV. Its barrier is r²SCAN's highest saddle over the start, with no zero-point energy or correction for images. Where it has several, those within 0.1 eV of that one were tested too, and some lower ones, as where its prefactor is large. Its rate adds the waiting time over any of them that lengthens the wait by a quarter or more in some method. An untested one may still be the slowest. A rate is along that one way, and counts no time in any minimum but the start. A hop's end may fall further. A single hop may be undone, so these aren't the activation energies of diffusion. Climbing-image nudged elastic bands (NEBs) ran towards the likeliest neighbouring minima. A saddle was sought at each hump, and any that converged was relaxed down both sides, until saddles, or NEBs with no hump, joined the two ends, or a few rounds had run. The lowest hops found are given, with each sort of end in turn. Rates are from harmonic transition-state theory with quantum modes and no thermal expansion, times Skodje and Truhlar's tunnelling factor for a parabolic barrier. A prefactor is one saddle's rate divided by exp(−barrier/kT), so it includes the zero-point energy, which the barrier leaves out. Every method's rate has r²SCAN's prefactor, in which any other mode within 15 cm⁻¹ of zero counts as 15. The modes are the whole cell's, at the lower cutoff. Structures and charges are r²SCAN's. In, Ga and Zn count as bonded to O within 2.65, 2.35 and 2.5 Å, and to H within 2.45, 2.2 and 2.25. A bond to O is broken or made if it passes that by 0.15 Å on both sides. Coordinates are in Å from the O, the vacant site, the H or the middle of two H.", "film's_making": "The film is modelled by 8 cubic, periodic and stoichiometric cells of 162 atoms, with no surface and no hydrogen of their own. A learned potential cooled each from a melt, at 10 K/ps from 1,900 to 700 K, at no pressure. r²SCAN relaxed the cells to zero pressure, though a cube keeps a shear stress of about 1 GPa, and aged them: it put a vacancy (neutral, and +2) or a proton at each O, or a hydride beside each metal atom, relaxed, undid that and relaxed again, and kept any form that was over 0.04 eV lower with no O–O or metal–metal bond. A wider search can still find lower ones. A sputtered or ALD film isn't made so, and its structure may differ.", "known_errors": "At 34 sites r²SCAN's search was repeated with twice the effort and another seed. Of their 50 lowest barriers, 37 stayed within 0.05 eV. The rest moved by a median of 24%, and three several-fold, mostly as the defect began in another form. At the full cutoff and with opposite finite differences, 12 hops' r²SCAN prefactors moved by 0.08 of a decade (root mean square; 20%), but the harmonic approximation itself wasn't tested. Converged again in cells eight times as large, in r²SCAN at the lower cutoff, 61 barriers moved by 0.10 eV (root mean square; 12% of their mean), and most where the defect rearranges the film widely. Nine more had saddles whose filled level lay over r²SCAN's conduction edge or within 0.3 eV of it, and at least four of those ionised. Even with their electrons kept at the defect, the nine fell by 25% on average (17% in HSE06 at those structures), and two by over 75%. At the same structures, 31 r²SCAN barriers differed in VASP by 0.05 eV (root mean square; 6%). Against the RPA at the same structures, 36 barriers of defects with H were on average 12% lower in r²SCAN, and 7 to 8% in HSE06 and DD-PBE0, while HISS's scattered by 12%. For 24 of bare vacancies, the root mean square difference was 5% in HSE06 and DD-PBE0, 10% in r²SCAN and 14% in HISS. ", "lab_check": "We found no measured barrier or rate that is known to be this defect's, so these values are unchecked. Models of films' anneals and transistors' drift that were built on like calculations have missed their tests against measurements.", "cell": {"atoms": "Ga36 Zn36 O90", "side_Å": 12.7, "film's_density_g/cm³": 5.17}, "site": "cell 5, site 101 (Ga2Zn), an O that was chosen at random, apart from its cell's others", "charges": [{"charge": "+2", "start": {"vacant_O_site_in_the_perfect_film": {"its_metals_(and_how_many_O_each_has)": "Ga at 1.84 Å (4 O), Ga at 1.89 Å (4 O), Zn at 1.91 Å (3 O)", "Bader_charge_e": -1.28, "electron's_potential_energy_over_the_mean_at_O_eV": -0.46}}, "search": "11 relaxations at neighbouring places, 26 NEBs and 23 saddles", "hops": [{"hop": "the vacancy moves", "saddles_on_the_way": 4, "at_the_highest": "a rearrangement on the way", "film's_change": {"furthest_move": "Zn by 1.91 Å", "move_over_0.5_Å": "6 Zn, 4 O and 5 Ga", "bonds_broken": "5 Ga–O and 5 Zn–O", "bonds_made": "4 Ga–O and 6 Zn–O"}, "saddle": {"its_unstable_mode_moves_most": "Ga", "moving_O's_metals": "Ga at 1.83 Å (4 O), Ga at 1.89 Å (4 O)", "atoms_within_3.5_Å_of_the_moving_O_xyz": "O 0.00 0.00 0.00; Ga 0.37 0.27 -1.77; Ga -1.26 1.08 0.89; Ga 1.38 0.95 1.85; O 0.16 2.26 1.41; O 0.35 -0.24 2.74; O -0.15 -1.37 -2.59; O -0.21 2.01 -2.18; O -2.45 2.09 -0.12; Zn 1.19 -3.12 0.43; O -2.16 0.85 2.48; O 2.05 0.54 -2.73", "imaginary_wavenumber_cm⁻¹": 110}, "end": {"metals_about_the_emptied_site": "Ga2Zn"}, "end_over_the_start_eV": {"r²SCAN": 0.76, "HSE06": 0.72, "DD-PBE0": 0.75, "HISS": 0.81, "HSE06, relaxed": 0.72}, "barrier_eV": {"r²SCAN": 1.42, "HSE06": 1.41, "DD-PBE0": 1.47, "HISS": 1.56, "HSE06, relaxed": 1.41}, "barrier's_range_across_methods": {"eV": 0.16, "percent_of_their_mean": 11}, "zero-point_change_eV": -0.04, "other_saddles_that_slow_it": [{"over_r²SCAN's_highest_eV": {"r²SCAN": -0.06, "HSE06": -0.02, "DD-PBE0": -0.05, "HISS": -0.09}, "imaginary_wavenumber_cm⁻¹": 85, "zero-point_change_eV": -0.04, "prefactor_THz": {"100 °C": 23.0, "250 °C": 21.0, "400 °C": 20.0}}], "rates": {"100 °C": {"prefactor_THz": 13.0, "log10_of_the_rate_per_second": {"r²SCAN": -6.1, "HSE06": -6.0, "DD-PBE0": -6.7, "HISS": -8.0, "HSE06, relaxed": -6.1}, "range_in_decades": 2.0}, "250 °C": {"prefactor_THz": 11.0, "log10_of_the_rate_per_second": {"r²SCAN": -0.7, "HSE06": -0.7, "DD-PBE0": -1.2, "HISS": -2.1, "HSE06, relaxed": -0.7}, "range_in_decades": 1.4}, "400 °C": {"prefactor_THz": 9.9, "log10_of_the_rate_per_second": {"r²SCAN": 2.3, "HSE06": 2.3, "DD-PBE0": 1.9, "HISS": 1.2, "HSE06, relaxed": 2.3}, "range_in_decades": 1.1}}, "notes": ["Its rates count the other saddle given too, while the barrier and the prefactor beside them are those of r²SCAN's highest alone. A height over it is from single points at both saddles, as the search left them, with spin tested only at a narrow gap. Relaxed HSE06 takes HSE06's."]}, {"hop": "the vacancy moves", "saddles_on_the_way": 4, "film's_change": {"furthest_move": "O by 2.50 Å", "move_over_0.5_Å": "6 O, 6 Zn and 4 Ga", "bonds_broken": "3 Ga–O and 7 Zn–O", "bonds_made": "4 Ga–O and 7 Zn–O"}, "saddle": {"its_unstable_mode_moves_most": "O", "moving_O's_metals": "Ga at 1.82 Å (4 O), Zn at 1.86 Å (3 O)", "atoms_within_3.5_Å_of_the_moving_O_xyz": "O 0.00 0.00 0.00; Ga -1.80 0.23 -0.14; Zn 1.75 -0.41 -0.45; Zn 0.10 2.56 -1.14; O -2.22 -1.30 -1.20; O -2.02 2.01 -0.77; O 0.63 2.88 0.69; Ga -0.93 -2.12 -2.23; O 0.61 -2.75 -1.55; O 1.22 1.65 -2.55; Zn 2.03 1.95 1.74; O 3.20 0.67 0.62; O -3.19 -0.06 1.09", "imaginary_wavenumber_cm⁻¹": 62}, "end": {"metals_about_the_emptied_site": "Zn3"}, "end_over_the_start_eV": {"r²SCAN": 0.95, "HSE06": 0.89, "DD-PBE0": 0.93, "HISS": 1.0, "HSE06, relaxed": 0.89}, "barrier_eV": {"r²SCAN": 1.9, "HSE06": 1.91, "DD-PBE0": 1.97, "HISS": 2.11, "HSE06, relaxed": 1.92}, "barrier's_range_across_methods": {"eV": 0.21, "percent_of_their_mean": 11}, "zero-point_change_eV": -0.08, "other_saddles_that_slow_it": [{"over_r²SCAN's_highest_eV": {"r²SCAN": -0.09, "HSE06": -0.06, "DD-PBE0": -0.07, "HISS": -0.07}, "imaginary_wavenumber_cm⁻¹": 54, "zero-point_change_eV": -0.06, "prefactor_THz": {"100 °C": 60.0, "250 °C": 49.0, "400 °C": 45.0}}], "rates": {"100 °C": {"prefactor_THz": 170.0, "log10_of_the_rate_per_second": {"r²SCAN": -11.5, "HSE06": -11.7, "DD-PBE0": -12.5, "HISS": -14.4, "HSE06, relaxed": -11.8}, "range_in_decades": 2.9}, "250 °C": {"prefactor_THz": 140.0, "log10_of_the_rate_per_second": {"r²SCAN": -4.3, "HSE06": -4.5, "DD-PBE0": -5.1, "HISS": -6.4, "HSE06, relaxed": -4.6}, "range_in_decades": 2.1}, "400 °C": {"prefactor_THz": 120.0, "log10_of_the_rate_per_second": {"r²SCAN": -0.3, "HSE06": -0.5, "DD-PBE0": -0.9, "HISS": -2.0, "HSE06, relaxed": -0.6}, "range_in_decades": 1.7}}, "notes": ["Its rates count the other saddle given too, while the barrier and the prefactor beside them are those of r²SCAN's highest alone. A height over it is from single points at both saddles, as the search left them, with spin tested only at a narrow gap. Relaxed HSE06 takes HSE06's."]}, {"hop": "the vacancy moves", "saddles_on_the_way": 2, "film's_change": {"furthest_move": "O by 3.65 Å", "move_over_0.5_Å": "2 O, 5 Ga and 3 Zn", "bonds_broken": "6 Ga–O and 1 Zn–O", "bonds_made": "4 Ga–O and 4 Zn–O"}, "saddle": {"its_unstable_mode_moves_most": "O", "moving_O's_metals": "Ga at 1.72 Å (3 O), Ga at 1.81 Å (4 O)", "atoms_within_3.5_Å_of_the_moving_O_xyz": "O 0.00 0.00 0.00; Ga 0.75 -0.41 1.50; Ga -1.11 -0.52 -1.33; O -1.17 1.20 -2.05; O -2.52 -0.94 -0.20; Ga -2.66 0.28 1.07; Zn 0.96 1.59 -2.21; O 1.82 2.18 -0.62; O -0.36 -0.98 2.77; O 1.43 -0.24 -2.66; O 2.37 0.19 1.90; O -1.12 -2.07 -2.35", "imaginary_wavenumber_cm⁻¹": 124}, "end": {"metals_about_the_emptied_site": "Ga3"}, "end_over_the_start_eV": {"r²SCAN": 1.08, "HSE06": 1.1, "DD-PBE0": 1.19, "HISS": 1.34}, "barrier_eV": {"r²SCAN": 2.03, "HSE06": 2.07, "DD-PBE0": 2.13, "HISS": 2.22, "HSE06, relaxed": 2.08}, "barrier's_range_across_methods": {"eV": 0.19, "percent_of_their_mean": 9}, "zero-point_change_eV": -0.05, "rates": {"100 °C": {"prefactor_THz": 210.0, "log10_of_the_rate_per_second": {"r²SCAN": -13.1, "HSE06": -13.7, "DD-PBE0": -14.5, "HISS": -15.7, "HSE06, relaxed": -13.7}, "range_in_decades": 2.6}, "250 °C": {"prefactor_THz": 190.0, "log10_of_the_rate_per_second": {"r²SCAN": -5.3, "HSE06": -5.7, "DD-PBE0": -6.3, "HISS": -7.1, "HSE06, relaxed": -5.7}, "range_in_decades": 1.8}, "400 °C": {"prefactor_THz": 190.0, "log10_of_the_rate_per_second": {"r²SCAN": -0.9, "HSE06": -1.2, "DD-PBE0": -1.7, "HISS": -2.4, "HSE06, relaxed": -1.3}, "range_in_decades": 1.4}}, "notes": ["At the end, relaxing in HSE06 led to another structure, with a move of 0.7 Å, so that has no value."]}]}, {"charge": "0", "start": {"vacant_O_site_in_the_perfect_film": {"its_metals_(and_how_many_O_each_has)": "Ga at 1.84 Å (4 O), Ga at 1.89 Å (4 O), Zn at 1.91 Å (3 O)", "Bader_charge_e": -1.28, "electron's_potential_energy_over_the_mean_at_O_eV": -0.46}, "trapped_electrons": {"of_the_highest_filled_level": "Zn with 2 O has 18% (and gains 0.62 e), Ga with 3 O has 14% (and gains 0.61 e), Zn with 5 O has 8% (and gains 0.00 e)", "closest_of_those_metals": "Zn–Ga at 2.39 Å, against 3.26 in the perfect film"}}, "search": "12 relaxations at neighbouring places, 26 NEBs and 25 saddles", "ionising": "It can give electrons to the conduction band. In r²SCAN the lowest such way found has its top 1.70 eV over the start. That is only an upper bound, and has no rate, since the band lies well over its true edge at this k-point. That way is lower than any hop that was found at this charge, so in r²SCAN it would probably ionise first.", "hops": [{"hop": "the vacancy moves", "saddles_on_the_way": 4, "film's_change": {"furthest_move": "O by 2.83 Å", "move_over_0.5_Å": "3 O, 3 Ga and 5 Zn", "bonds_broken": "5 Ga–O and 3 Zn–O", "bonds_made": "3 Ga–O and 6 Zn–O"}, "saddle": {"its_unstable_mode_moves_most": "O", "moving_O's_metals": "Ga at 1.88 Å (4 O), Ga at 1.89 Å (4 O), Ga at 2.24 Å (4 O), Zn at 2.49 Å (3 O)", "atoms_within_3.5_Å_of_the_moving_O_xyz": "O 0.00 0.00 0.00; Ga 0.38 0.45 -1.78; Ga 1.16 0.70 1.32; Ga -1.54 1.32 0.95; Zn 0.96 -2.30 -0.08; O 0.03 2.26 1.45; O -0.31 -1.11 -2.56; O 0.39 -0.03 2.81; O -0.33 2.14 -2.23; O 2.05 0.79 -2.66; O 2.10 2.74 -0.47", "imaginary_wavenumber_cm⁻¹": 230}, "end": {"trapped_electrons": {"of_the_highest_filled_level": "Ga with 3 O has 28% (and gains 0.82 e), Zn with 3 O has 19% (and gains 0.36 e)", "closest_of_those_metals": "Ga–Zn at 2.46 Å, against 3.23 in the perfect film"}, "metals_about_the_emptied_site": "Ga2Zn"}, "end_over_the_start_eV": {"r²SCAN": 0.03, "HSE06": 0.0, "DD-PBE0": -0.03, "HISS": -0.03, "HSE06, relaxed": -0.01}, "barrier_eV": {"r²SCAN": 1.82, "HSE06": 2.09, "DD-PBE0": 2.35, "HISS": 2.65, "HSE06, relaxed": 2.08}, "barrier's_range_across_methods": {"eV": 0.83, "percent_of_their_mean": 38}, "zero-point_change_eV": -0.1, "rates": {"100 °C": {"prefactor_THz": 4400.0, "log10_of_the_rate_per_second": {"DD-PBE0": -16.1}}, "250 °C": {"prefactor_THz": 3100.0, "log10_of_the_rate_per_second": {"DD-PBE0": -7.1}}, "400 °C": {"prefactor_THz": 2700.0, "log10_of_the_rate_per_second": {"DD-PBE0": -2.1}}}, "notes": ["At the saddle, in r²SCAN, HSE06, HISS and relaxed HSE06, the highest filled level lies over the conduction edge or within 0.3 eV of it, so in a larger cell the band may take its electrons.", "Its prefactor is unusually large, as the modes are much softer at the saddle. The harmonic rate may be too high, or another of its saddles may limit it."]}]}], "note_on_the_runs": "A run of rough relaxations has up to four, with the time of all and the steps of the longest.", "run_times": ["rough r²SCAN relaxations of a search, in our DFT code, 6 runs (161 atoms): 468 to 1,157 s each on 4 vCPUs (AMD EPYC, Intel Xeon).", "rough r²SCAN bands, with their saddles and descents, in our DFT code, 52 runs (161 atoms): 179 to 3,136 s each on 4 vCPUs (AMD EPYC, Intel Xeon).", "r²SCAN saddle search and single point, in our DFT code, 5 runs (161 atoms): 183 to 413 s each on 8 vCPUs (AMD EPYC, Intel Xeon).", "single points in HSE06, DD-PBE0, HISS, with the search for lower states, in our DFT code, 8 runs (161 atoms): 39 to 108 s each on one H100.", "HSE06 saddle search and single point, in our DFT code, 4 runs (161 atoms): 25 to 46 s each on one H100.", "r²SCAN relaxation and single point, in our DFT code, 4 runs (161 atoms): 176 to 718 s each on 8 vCPUs (AMD EPYC, Intel Xeon).", "HSE06 relaxation and single point, in our DFT code, 4 runs (161 atoms): 20 to 41 s each on one H100.", "the whole cell's rough r²SCAN force constants, by finite differences, in our DFT code, 8 runs (161 atoms): 152 to 202 s each on one H100.", "single points in r²SCAN, HSE06, DD-PBE0, HISS, with the search for lower states, in our DFT code, 4 runs (161 atoms): 38 to 46 s each on one H100."]}